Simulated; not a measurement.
{"material": "amorphous Al₅₈Si₄₂ oxynitride with 24% N", "family": "silicate, aluminate and oxynitride glasses", "design": {"Al": 58, "Mg": 0, "Sr": 0, "La": 0, "Y": 0, "Sc": 0, "Ta": 0, "Ti": 0, "nitrogen": 24}, "nominal_atomic_percent": {"Al": 22.95, "Si": 16.62, "O": 45.92, "N": 14.5}, "method": "One small cell of this glass, which a learned potential quenched from the melt. r²SCAN in the DFT code relaxed the atoms without spin, in a cell whose volume the potential had set, and HSE06 was run on the result. A gap lies between a cell's highest filled and lowest empty levels at Γ, so tail and defect states count. The formation energy is from the elements' crystals and O₂ and N₂ molecules, with no correction. The quench is many orders of magnitude faster than any real melt's, and the glass has no hydrogen or pores, so a deposited film may be denser or lighter. This composition may crystallise, unmix or lose nitrogen when it is really melted.", "check_against_measurements": "None of these values has been checked against measurements.", "atoms_in_the_cell": {"Al": 18, "N": 12, "O": 35, "Si": 13}, "shows_crystalline_order": false, "formation_energy_ev_per_atom": -2.464, "r2scan_gap_ev": 3.638, "hse06_gap_ev": 4.558, "relaxation": {"converged": true, "steps": 9, "energy_change_ev": -0.12, "largest_force_left_ev_per_angstrom": 0.017}, "structure_from_the_learned_potential": {"cubic_cell_side_angstrom": 9.803, "positions_angstrom": {"Al": [[6.577, 2.917, 5.268], [8.401, 7.981, 6.651], [4.697, 9.27, 7.935], [2.974, 7.79, 0.347], [1.336, 3.033, 8.484], [5.161, 1.363, 2.505], [3.633, 5.002, 8.817], [4.888, 4.331, 1.955], [7.966, 0.891, 0.669], [1.396, 6.924, 7.74], [7.893, 5.25, 1.856], [3.871, 6.862, 3.427], [1.124, 6.959, 4.903], [6.93, 5.598, 4.915], [0.227, 9.772, 4.406], [1.623, 4.072, 6.155], [8.545, 3.289, 8.066], [5.655, 7.331, 0.686]], "N": [[8.801, 3.705, 2.34], [2.74, 7.616, 4.572], [0.038, 8.712, 2.811], [8.033, 6.484, 3.49], [9.675, 1.274, 1.332], [3.987, 3.944, 0.453], [1.649, 3.471, 1.816], [3.431, 5.005, 3.364], [4.449, 9.136, 6.16], [6.954, 7.229, 9.102], [9.09, 6.469, 1.051], [5.294, 3.074, 3.362]], "O": [[2.458, 6.433, 9.099], [8.794, 9.029, 0.29], [7.651, 4.735, 8.341], [1.795, 0.234, 5.155], [7.839, 9.561, 7.042], [6.58, 1.192, 1.557], [6.894, 8.741, 4.655], [9.451, 7.352, 8.125], [5.582, 6.661, 3.994], [3.987, 7.147, 1.662], [6.545, 8.2, 1.921], [5.697, 0.816, 8.2], [2.211, 8.348, 7.17], [3.1, 3.398, 5.42], [4.465, 8.342, 9.371], [3.651, 1.478, 1.678], [9.234, 1.597, 4.305], [4.816, 9.767, 3.532], [0.828, 3.896, 4.368], [0.914, 6.078, 3.223], [8.043, 1.664, 8.879], [5.081, 5.644, 8.076], [0.298, 3.152, 7.047], [1.637, 8.823, 0.604], [2.211, 1.934, 9.416], [9.62, 8.133, 5.368], [7.952, 3.989, 4.786], [6.088, 1.291, 5.385], [7.403, 2.555, 6.84], [9.759, 3.511, 9.523], [2.466, 4.173, 7.804], [7.249, 6.514, 6.47], [1.174, 5.847, 6.278], [6.178, 5.449, 1.459], [5.565, 4.443, 5.437]], "Si": [[2.807, 8.872, 5.701], [7.14, 1.09, 7.58], [2.96, 2.656, 0.867], [8.556, 7.446, 9.579], [9.131, 3.165, 3.941], [0.099, 2.932, 1.281], [9.447, 7.073, 2.597], [6.659, 5.941, 8.022], [5.518, 9.673, 4.961], [4.27, 3.9, 4.47], [6.771, 7.69, 3.407], [0.362, 9.478, 1.308], [1.769, 4.56, 3.093]]}}, "structure_relaxed_by_dft": {"cubic_cell_side_angstrom": 9.803, "positions_angstrom": {"Al": [[6.543, 2.891, 5.21], [8.41, 7.992, 6.634], [4.721, 9.273, 7.943], [2.953, 7.789, 0.359], [1.337, 3.033, 8.487], [5.168, 1.349, 2.488], [3.645, 4.983, 8.833], [4.925, 4.301, 1.959], [7.943, 0.918, 0.607], [1.391, 6.914, 7.758], [7.897, 5.258, 1.86], [3.857, 6.831, 3.427], [1.146, 6.936, 4.913], [6.914, 5.6, 4.925], [0.246, 9.785, 4.413], [1.628, 4.049, 6.161], [8.535, 3.288, 8.067], [5.636, 7.354, 0.69]], "N": [[8.798, 3.708, 2.322], [2.743, 7.613, 4.562], [0.049, 8.735, 2.813], [8.029, 6.481, 3.495], [9.658, 1.289, 1.295], [4.011, 3.923, 0.464], [1.656, 3.455, 1.798], [3.435, 4.967, 3.352], [4.445, 9.127, 6.176], [6.939, 7.257, 9.102], [9.068, 6.503, 1.061], [5.322, 3.036, 3.425]], "O": [[2.448, 6.419, 9.115], [8.774, 9.042, 0.294], [7.654, 4.747, 8.381], [1.807, 0.237, 5.166], [7.888, 9.576, 7.022], [6.575, 1.233, 1.517], [6.898, 8.73, 4.645], [9.442, 7.355, 8.133], [5.582, 6.661, 3.989], [3.987, 7.132, 1.656], [6.525, 8.208, 1.932], [5.736, 0.795, 8.22], [2.182, 8.321, 7.147], [3.1, 3.358, 5.435], [4.437, 8.361, 9.383], [3.634, 1.479, 1.71], [9.223, 1.608, 4.291], [4.833, 0.007, 3.571], [0.83, 3.897, 4.36], [0.919, 6.086, 3.218], [8.05, 1.664, 8.808], [5.079, 5.664, 8.098], [0.306, 3.137, 7.055], [1.62, 8.833, 0.594], [2.228, 1.936, 9.41], [9.648, 8.114, 5.368], [7.925, 3.982, 4.75], [6.156, 1.231, 5.522], [7.386, 2.632, 6.818], [9.76, 3.523, 9.52], [2.473, 4.165, 7.807], [7.25, 6.517, 6.483], [1.161, 5.827, 6.29], [6.191, 5.447, 1.475], [5.544, 4.459, 5.452]], "Si": [[2.809, 8.859, 5.706], [7.122, 1.124, 7.477], [2.982, 2.641, 0.859], [8.546, 7.471, 9.575], [9.125, 3.174, 3.922], [0.105, 2.94, 1.27], [9.446, 7.096, 2.609], [6.659, 5.948, 8.042], [5.53, 9.662, 4.988], [4.251, 3.891, 4.485], [6.767, 7.684, 3.4], [0.341, 9.498, 1.291], [1.762, 4.547, 3.067]]}}, "run_times": ["a learned potential's quench at 7 K/ps in LAMMPS, 4 melts to a run, 4 runs (399 to 402 atoms): 3,835 to 3,866 s each on 4 vCPUs (AMD EPYC).", "a learned potential's quench of 6 small cells in LAMMPS (81 atoms): 208 s on 4 vCPUs (Intel Xeon).", "r²SCAN relaxation, 6 runs (78 to 81 atoms): 27 to 40 s each on 16 vCPUs (AMD EPYC, Intel Xeon).", "r²SCAN single point, 6 runs (78 to 81 atoms): 5 to 10 s each on 16 vCPUs (AMD EPYC).", "HSE06 single point, 6 runs (78 to 81 atoms): 10 to 21 s each on 16 vCPUs (AMD EPYC, Intel Xeon)."]}